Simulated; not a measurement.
{"formula": "Fr3Ag3Bi2", "space_group": "R-3m", "property": "band gap", "method": {"name": "HSE06, without phonons or spin–orbit coupling, but for the values that name the coupling", "program": "dft", "known_error": "In our tests on 56 compounds of Tl, Pb or Bi, HSE06 without spin–orbit coupling missed the measured gap by 0.5 eV on average, and was usually too wide."}, "notes": ["HSE06's band edges were sought on its k-mesh, at points where the ground state's bands lie at or near their edges, and where its own levels pointed to a narrower gap. So a place that symmetry doesn't fix is usually taken from those bands, and is only rough.", "The change that spin–orbit coupling makes to the gap is from HSE06 made self-consistent with it.", "In our tests on 16 gaps under 4 eV, HSE06 with the coupling was 0.2 eV narrower than measured on average, and it can be 1 eV narrower in an ionic crystal.", "Coordinates of k are in the reciprocal axes of the conventional cell.", "The remaining notes are on the crystal's structure and ground state.", "Nearly all the compounds of Fr from which the hull is built are copies of like elements' compounds, so a missing competing phase is likelier than usual."], "structure": {"cell": {"a": 6.773, "c": 23.528}, "sites": [["Fr", "3a", 0, 0, 0], ["Fr", "6c", 0, 0, 0.4151], ["Ag", "9d", 0.5, 0, 0.5], ["Bi", "6c", 0, 0, 0.2506]], "relaxed_in": "r²SCAN+rVV10", "starting_structure": "a guess, made by putting other elements into another crystal's structure, with its cell estimated from like compounds, by learned potentials and a fit to DFT's volumes"}, "values": {"band_gap_eV": 1.39, "gap_type": "indirect", "valence_top_at": "near k = (0.22, 0.39, 1)", "conduction_bottom_at": "Γ", "least_direct_gap_eV": 1.78, "least_direct_gap_at": "zone-boundary point k = (0, 0.5, 1)", "band_gap_with_spin_orbit_eV": 1.17, "least_direct_gap_with_spin_orbit_eV": 1.49}, "ground_state": {"method": "r²SCAN+rVV10", "program": "dft", "energy_above_hull_meV_per_atom": 22, "band_gap_eV": 1.25, "band_gap_with_spin_orbit_eV": 1.08, "magnetic_order": "none"}, "run_times": {"this_property": ["HSE06 single point with band energies (8 atoms, 4×4×4 k-mesh, bands at 1 k-point): 17 s on 32 vCPUs (Intel Xeon).", "HSE06 single point with band energies (8 atoms, 16 k-points, bands at 2 k-points): 25 s on 16 vCPUs (Intel Xeon).", "HSE06+SOC single point with band energies (8 atoms, 16 k-points, bands at 2 k-points): 7.6 min on 32 vCPUs (Intel Xeon).", "Together these used 4.3 vCPU-hours."]}}